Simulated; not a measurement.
{"material": "F-43m InP(100) on Fd-3m Si(100)", "family": "junctions of semiconductors and insulators", "design": {"substrate": "Si", "film": "InP", "fit": 1}, "method": "One abrupt interface between two stoichiometric slabs in vacuum, at 0 K, with the film strained to the substrate. Indices are on the axes of each space group's standard setting. Each crystal was relaxed beforehand in r²SCAN+rVV10 in VASP. The learned potential PET-MAD ranked its faces and endings, and with D3 chose the arrangement, and but for magnetic metals and some other magnets set the film's thinning and inner displacements and each slab's far face, which DFT holds as they are. r²SCAN+rVV10 in our DFT code (PAW, 480 eV, dipole correction) relaxed up to 6 Å on each side of the interface, and the same atoms of each slab alone, for up to three pairs of endings. The values are those of the pair with the highest work of separation less the cost of its two cuts, which is the potential's less what the bare slabs gain in DFT. That pair's bare film is then compared, by its shape, with a table, made once beforehand, of the substrates that this library's calculations relaxed for the same cut of its face. Here the most like of them lies clearly above the lowest in a cell that tiles this one, of those with no more paired anions. So the film is also started from that lowest slab, strained to fit, and relaxed and run in the same way as the search's. It ends 0.28 J/m² lower, so the work of separation, the film's bare levels and the dipole are that film's. The field that carries the film's band edges to the interface in the joined cell is still fitted with the search's own film. Band edges are those of the unstrained bulk crystals in HSE06, plus any spin–orbit shift, lined up by the atoms' potentials in each slab's middle, and followed to the interface along any field there. The spin–orbit shifts of InP are from r²SCAN in VASP.", "check_against_measurements": {"summary": "The valence offsets were compared with published measurements on 103 pairs, whatever face was measured, and the conduction offsets on 40, many of them derived from measured gaps. They were 0.91 and 0.93 eV off (root mean square). Half of the valence offsets were within 0.38 eV, but 19 missed by over 1 eV, and the worst by 3.9 eV. Sorted afterwards, those with a face that is said to be made neutral by a partly filled plane, or with a warning of a field, did no better than predicting no change, and those with a gap of over 6 eV were about 1.2 eV off. The work and the dipole are unchecked. About a fifth of the library was added after this comparison: most of its magnets, ordered alloys and semimetals, every crystal of over 24 atoms, and those with Pr, Nd or a noble gas.", "properties": {"valence offset": {"bar": "missed, with a mean error in a change of 0.92 eV, against a bar of 0.35 and 1.76 for predicting no change", "least_change_taken_as_resolved": "0.95 eV"}, "conduction offset": {"bar": "missed, with a mean error in a change of 0.70 eV, against a bar of 0.35 and 1.42 for predicting no change", "least_change_taken_as_resolved": "0.95 eV"}}}, "known_limit": "Our DFT code often warns that a k-mesh, which is shifted off Γ, lacks the crystal's symmetry. For 107 bulk crystals with that warning, the HSE06 gaps were within 0.1 eV of VASP's. Its effect on the slabs is untested.", "warnings": ["Nothing tests how far the two crystals would react in time, or whether this interface could be grown. Other faces, endings or oxygen contents can give very different values."], "caution": "Some of these results are doubtful; see the notes after them.", "substrate": {"formula": "Si", "space_group": "Fd-3m", "lattice_lengths_A": [5.431, 5.431, 5.431], "face": "(100)", "cells_in_the_ending": 1, "outer_planes_before_relaxing": "Si, Si at 1.4 Å, Si at 2.7 Å", "hse06_gap_eV": 1.12, "r2scan_rvv10_gap_without_spin_orbit_coupling_eV": 0.72, "spin_orbit_coupling_included": false, "bare_ionisation_energy_eV": 5.25, "bare_electron_affinity_eV": 4.13}, "film": {"formula": "InP", "space_group": "F-43m", "lattice_lengths_A": [5.886, 5.886, 5.886], "face": "(100)", "cells_in_the_ending": 2, "outer_planes_before_relaxing": "P, In₂ at 1.5 Å, P₂ at 2.9 Å", "on_the_relaxed_bare_face": "each element's outermost atom lies at a depth of 0.0 Å for P and 0.9 Å for In", "note": "The lattice lengths are the unstrained crystal's, and the bare levels the strained film's.", "hse06_gap_eV": 1.38, "r2scan_rvv10_gap_without_spin_orbit_coupling_eV": 1.06, "spin_orbit_coupling_included": true, "bare_ionisation_energy_eV": 5.82, "bare_electron_affinity_eV": 4.44}, "fit": "4 cells of InP(100) on 5 of Si(100), with [011] along [01-3], in 73.7 Å² and 159 atoms; the film is strained by +3.2% and +3.2% in the plane and −3.9% along its normal", "values": {"valence_offset_eV": -0.42, "conduction_offset_eV": -0.15, "work_of_separation_J_per_m2": null, "shortest_distance_across_A": 2.24, "interface_dipole_eV": 0.15, "alignment": "staggered (type II), with the lower conduction edge in InP and the higher valence edge in Si"}, "standard_errors": {}, "definitions": {"valence_offset_eV": "The film's valence edge less the substrate's.", "conduction_offset_eV": "The film's conduction edge less the substrate's.", "work_of_separation_J_per_m2": "The energy to part the interface into two relaxed slabs, with the film still strained.", "shortest_distance_across_A": "The shortest distance between an atom of the substrate and one of the film.", "interface_dipole_eV": "How far joining raises the film's levels against the substrate's, from where a common vacuum level puts them."}, "search": ["Si ends, before relaxing and in one cell of its face, in Si, Si at 1.4 Å, Si at 2.7 Å", "InP(100) is made neutral by a partly filled outer plane, and ends, before relaxing and in 2 cells of its face, in P, In₂ at 1.5 Å, P₂ at 2.9 Å", "the far face of Si, away from the interface, is capped with hydrogen, which the count of atoms includes"], "other_endings": ["with InP ending in In, P₂ at 1.5 Å, In₂ at 2.9 Å, the search's own cells rank 0.27 J/m² behind in the same DFT, and that pair was taken no further"], "bonding": "shortest distance across 2.24 Å (P–Si, the film's atom first); contacts within 1.17 times their covalent radii and 0.7 Å of both atoms' shortest: P–Si 5.4 per nm² at 2.24–2.38 Å, In–Si 5.4 per nm² at 2.58–2.67 Å", "structure": {"cell_A": [[3.84, 7.681, 0.0], [-7.681, 3.84, 0.0], [0.0, 0.0, 60.48]], "symbols": "Si Si Si Si Si Si Si Si Si Si Si Si Si Si Si Si Si H H Si Si Si Si Si Si Si Si Si Si Si Si Si Si Si Si Si H H Si Si Si Si Si Si Si Si Si Si Si Si Si Si Si Si Si H H Si Si Si Si Si Si Si Si Si Si Si Si Si Si Si Si Si H H Si Si Si Si Si Si Si Si Si Si Si Si Si Si Si Si Si H H P In In P P In In P P In In P P In In P P In In P P In In P P In In P P In In P P In In P P In In P P In In P P In In P P In In P P In In P P In In P P In In P", "substrate_atoms": 95, "positions_from_the_learned_potential_A": [[-1.92, 6.06, 8.21], [-3.84, 5.74, 9.5], [-3.84, 3.82, 10.85], [-1.92, 3.84, 12.21], [-1.92, 5.76, 13.56], [-3.84, 5.76, 14.92], [-3.84, 3.84, 16.28], [-1.92, 3.84, 17.64], [-1.92, 5.76, 19.0], [-3.84, 5.76, 20.35], [-3.84, 3.84, 21.71], [-1.92, 3.84, 23.07], [-1.92, 5.76, 24.43], [-3.83, 5.8, 25.79], [-3.89, 3.91, 27.13], [-1.84, 3.9, 28.29], [-1.43, 5.66, 29.78], [-1.93, 7.53, 7.98], [-1.92, 5.5, 6.83], [-1.92, 9.9, 8.21], [-3.84, 9.58, 9.5], [-3.84, 7.66, 10.85], [-1.92, 7.68, 12.21], [-1.92, 9.6, 13.56], [-3.84, 9.6, 14.92], [-3.84, 7.68, 16.28], [-1.92, 7.68, 17.64], [-1.92, 9.6, 19.0], [-3.84, 9.6, 20.35], [-3.84, 7.68, 21.71], [-1.92, 7.68, 23.07], [-1.92, 9.6, 24.43], [-3.85, 9.49, 25.79], [-3.83, 7.63, 27.29], [-1.87, 7.72, 28.67], [-1.55, 9.76, 29.95], [-5.77, 3.69, 7.98], [-1.92, 9.34, 6.83], [-5.76, 6.06, 8.21], [-0.0, 1.9, 9.5], [-3.84, 11.5, 10.85], [-5.76, 3.84, 12.21], [-5.76, 5.76, 13.56], [0.0, 1.92, 14.92], [0.0, 0.0, 16.28], [-5.76, 3.84, 17.64], [-5.76, 5.76, 19.0], [0.0, 1.92, 20.35], [-7.68, 3.84, 21.71], [-5.76, 3.84, 23.07], [-5.76, 5.76, 24.43], [0.01, 1.88, 25.81], [3.76, 7.53, 27.13], [-5.85, 3.8, 28.48], [-6.71, 5.58, 29.75], [-5.77, 7.53, 7.98], [-5.76, 5.5, 6.83], [1.92, 6.06, 8.21], [-0.0, 5.74, 9.5], [0.0, 3.82, 10.85], [1.92, 3.84, 12.21], [1.92, 5.76, 13.56], [0.0, 5.76, 14.92], [-0.0, 3.84, 16.28], [1.92, 3.84, 17.64], [1.92, 5.76, 19.0], [0.0, 5.76, 20.35], [0.0, 3.84, 21.71], [-5.76, 7.68, 23.07], [1.92, 5.76, 24.43], [0.01, 5.82, 25.74], [0.11, 3.91, 27.06], [-5.77, 7.46, 28.63], [0.8, 6.23, 30.17], [1.91, 7.53, 7.98], [1.92, 5.5, 6.83], [-1.92, 2.22, 8.21], [-0.0, 9.58, 9.5], [0.0, 7.66, 10.85], [1.92, 7.68, 12.21], [-1.92, 1.92, 13.56], [-3.84, 1.92, 14.92], [-0.0, 7.68, 16.28], [1.92, 7.68, 17.64], [-1.92, 1.92, 19.0], [-3.84, 1.92, 20.35], [0.0, 7.68, 21.71], [1.92, 7.68, 23.07], [-1.92, 1.92, 24.43], [-3.86, 1.98, 25.78], [-0.09, 7.74, 27.11], [1.79, 7.6, 28.46], [-1.53, 1.94, 29.47], [-1.93, 3.69, 7.98], [-1.92, 1.66, 6.83], [-0.92, 6.15, 53.65], [-0.47, 1.08, 51.84], [-5.23, 3.47, 51.85], [-1.89, 9.0, 50.52], [1.95, 7.07, 50.52], [-1.9, 4.17, 49.07], [0.05, 8.06, 49.08], [-0.92, 6.11, 47.67], [-2.84, 2.27, 47.67], [-0.92, 1.31, 46.25], [-4.76, 3.23, 46.25], [-1.88, 8.99, 44.84], [1.96, 7.07, 44.84], [-1.88, 4.19, 43.42], [0.04, 8.03, 43.42], [-0.92, 6.11, 42.01], [-2.84, 2.27, 42.01], [-0.92, 1.31, 40.59], [-4.76, 3.23, 40.59], [-1.88, 8.99, 39.18], [1.96, 7.07, 39.18], [-1.88, 4.19, 37.76], [0.04, 8.03, 37.76], [-0.92, 6.11, 36.35], [-2.84, 2.27, 36.35], [-0.89, 1.39, 34.94], [1.04, 5.21, 34.9], [-1.73, 8.74, 33.55], [2.39, 7.01, 33.53], [-2.21, 4.5, 32.01], [0.34, 7.8, 32.22], [-3.25, 2.31, 30.95], [-6.68, 4.23, 53.65], [-2.39, 6.84, 51.84], [0.53, 5.39, 51.85], [0.03, 3.24, 50.52], [-3.81, 5.15, 50.52], [-3.82, 9.93, 49.07], [-5.71, 6.14, 49.08], [-6.68, 4.19, 47.67], [-4.76, 8.03, 47.67], [-2.84, 7.07, 46.25], [1.0, 5.15, 46.25], [0.04, 3.23, 44.84], [-3.8, 5.15, 44.84], [-3.8, 9.96, 43.42], [-5.72, 6.11, 43.42], [-6.68, 4.19, 42.01], [-4.76, 8.03, 42.01], [-2.84, 7.07, 40.59], [1.0, 5.15, 40.59], [0.04, 3.23, 39.18], [-3.8, 5.15, 39.18], [-3.8, 9.96, 37.76], [-5.72, 6.11, 37.76], [-6.68, 4.19, 36.35], [-4.76, 8.03, 36.35], [-2.89, 7.02, 34.99], [-4.8, 3.17, 34.91], [-0.23, 3.43, 33.5], [-4.09, 5.27, 33.54], [-3.41, 9.79, 31.86], [-6.01, 6.31, 32.11], [2.29, 4.65, 30.66]], "relaxed_positions_A": [[-1.92, 6.06, 8.21], [-3.84, 5.74, 9.5], [-3.84, 3.82, 10.85], [-1.92, 3.84, 12.21], [-1.92, 5.76, 13.56], [-3.84, 5.76, 14.92], [-3.84, 3.84, 16.28], [-1.92, 3.84, 17.64], [-1.92, 5.76, 19.0], [-3.84, 5.76, 20.35], [-3.84, 3.84, 21.71], [-1.92, 3.84, 23.07], [-1.92, 5.76, 24.43], [-3.83, 5.81, 25.79], [-3.89, 3.92, 27.13], [-1.84, 3.91, 28.29], [-1.42, 5.66, 29.79], [-1.93, 7.53, 7.98], [-1.92, 5.5, 6.83], [-1.92, 9.9, 8.21], [-3.84, 9.58, 9.5], [-3.84, 7.66, 10.85], [-1.92, 7.68, 12.21], [-1.92, 9.6, 13.56], [-3.84, 9.6, 14.92], [-3.84, 7.68, 16.28], [-1.92, 7.68, 17.64], [-1.92, 9.6, 19.0], [-3.84, 9.6, 20.35], [-3.84, 7.68, 21.71], [-1.92, 7.68, 23.07], [-1.92, 9.6, 24.43], [-3.85, 9.49, 25.79], [-3.83, 7.63, 27.29], [-1.87, 7.72, 28.68], [-1.53, 9.76, 29.94], [-5.77, 3.69, 7.98], [-1.92, 9.34, 6.83], [-5.76, 6.06, 8.21], [-0.0, 1.9, 9.5], [-3.84, 11.5, 10.85], [-5.76, 3.84, 12.21], [-5.76, 5.76, 13.56], [0.0, 1.92, 14.92], [0.0, 0.0, 16.28], [-5.76, 3.84, 17.64], [-5.76, 5.76, 19.0], [0.0, 1.92, 20.35], [-7.68, 3.84, 21.71], [-5.76, 3.84, 23.07], [-5.76, 5.76, 24.43], [0.01, 1.88, 25.82], [3.77, 7.53, 27.13], [-5.84, 3.82, 28.48], [-6.73, 5.58, 29.76], [-5.77, 7.53, 7.98], [-5.76, 5.5, 6.83], [1.92, 6.06, 8.21], [-0.0, 5.74, 9.5], [0.0, 3.82, 10.85], [1.92, 3.84, 12.21], [1.92, 5.76, 13.56], [0.0, 5.76, 14.92], [0.0, 3.84, 16.28], [1.92, 3.84, 17.64], [1.92, 5.76, 19.0], [0.0, 5.76, 20.35], [0.0, 3.84, 21.71], [-5.76, 7.68, 23.07], [1.92, 5.76, 24.43], [0.01, 5.82, 25.74], [0.1, 3.91, 27.06], [-5.79, 7.46, 28.64], [0.82, 6.24, 30.19], [1.91, 7.53, 7.98], [1.92, 5.5, 6.83], [-1.92, 2.22, 8.21], [-0.0, 9.58, 9.5], [0.0, 7.66, 10.85], [1.92, 7.68, 12.21], [-1.92, 1.92, 13.56], [-3.84, 1.92, 14.92], [0.0, 7.68, 16.28], [1.92, 7.68, 17.64], [-1.92, 1.92, 19.0], [-3.84, 1.92, 20.35], [0.0, 7.68, 21.71], [1.92, 7.68, 23.07], [-1.92, 1.92, 24.43], [-3.86, 1.97, 25.78], [-0.08, 7.73, 27.11], [1.81, 7.59, 28.46], [-1.53, 1.93, 29.46], [-1.93, 3.69, 7.98], [-1.92, 1.66, 6.83], [-0.93, 6.15, 53.67], [-0.47, 1.08, 51.86], [-5.24, 3.47, 51.87], [-1.89, 9.0, 50.54], [1.95, 7.07, 50.54], [-1.9, 4.17, 49.1], [0.04, 8.06, 49.1], [-0.93, 6.12, 47.69], [-2.85, 2.28, 47.69], [-0.93, 1.32, 46.28], [-4.77, 3.24, 46.28], [-1.89, 9.0, 44.86], [1.95, 7.08, 44.86], [-1.89, 4.2, 43.45], [0.03, 8.04, 43.45], [-0.93, 6.12, 42.03], [-2.85, 2.28, 42.03], [-0.93, 1.32, 40.62], [-4.77, 3.24, 40.62], [-1.89, 9.0, 39.2], [1.95, 7.08, 39.2], [-1.89, 4.2, 37.79], [0.03, 8.04, 37.79], [-0.93, 6.12, 36.37], [-2.85, 2.28, 36.37], [-0.89, 1.39, 34.95], [1.04, 5.21, 34.91], [-1.73, 8.74, 33.55], [2.4, 7.0, 33.54], [-2.22, 4.5, 32.02], [0.35, 7.82, 32.25], [-3.24, 2.32, 30.95], [-6.69, 4.23, 53.67], [-2.39, 6.84, 51.86], [0.52, 5.39, 51.87], [0.03, 3.24, 50.54], [-3.81, 5.15, 50.54], [-3.82, 9.93, 49.1], [-5.72, 6.14, 49.1], [-6.69, 4.2, 47.69], [-4.77, 8.04, 47.69], [-2.85, 7.08, 46.28], [0.99, 5.16, 46.28], [0.03, 3.24, 44.86], [-3.81, 5.16, 44.86], [-3.81, 9.96, 43.45], [-5.73, 6.12, 43.45], [-6.69, 4.2, 42.03], [-4.77, 8.04, 42.03], [-2.85, 7.08, 40.62], [0.99, 5.16, 40.62], [0.03, 3.24, 39.2], [-3.81, 5.16, 39.2], [-3.81, 9.96, 37.79], [-5.73, 6.12, 37.79], [-6.69, 4.2, 36.37], [-4.77, 8.04, 36.37], [-2.89, 7.02, 35.0], [-4.81, 3.16, 34.92], [-0.24, 3.44, 33.5], [-4.1, 5.27, 33.54], [-3.39, 9.79, 31.86], [-6.01, 6.33, 32.11], [2.32, 4.65, 30.67]], "largest_force_eV_per_A": 0.019}, "notes_on_the_results": {"warnings": ["Alone, the slab of InP has states deep in its gap, as a face that isn't fully reconstructed does. Its bare levels, the dipole and the work may therefore be far from a real surface's, and so may the line-up where the crystals hardly bond.", "The joined cell has rearranged, moving an atom of Si in Si by 1.2 Å, and another search could end elsewhere.", "Alone, the slab of InP has rearranged, moving an atom of P by 4.4 Å. Its bare levels are that slab's, and the work is measured against it.", "The joined cell is the search's own, and wasn't started again from the lower bare film, so it may not be the lowest. A lower one would have a higher work, and could have another line-up and dipole.", "The comparison with measurements had each search's own bare slabs and joined cell, so it doesn't test a work that is found this way."], "why_null": "Values of work_of_separation_J_per_m2 that aren't known to be sound are left out."}, "run_times": ["structure search with the learned potential PET-MAD and D3 (159 atoms): 242 s on 16 vCPUs (Intel Xeon).", "r²SCAN+rVV10 potentials and edges of a bulk crystal in our DFT code, 2 runs (2 atoms): 5 to 13 s each on 16 vCPUs (Intel Xeon).", "HSE06 band edges of a bulk crystal in our DFT code, 2 runs (2 atoms): 6 to 19 s each on 16 vCPUs (Intel Xeon).", "r²SCAN+rVV10 relaxation of a slab in our DFT code, 5 runs (64 to 159 atoms): 46 to 143 s each on 16 vCPUs (AMD EPYC).", "r²SCAN+rVV10 single point of a slab in our DFT code, 5 runs (64 to 159 atoms): 47 to 280 s each on 16 vCPUs (AMD EPYC, Intel Xeon).", "r²SCAN+rVV10 relaxation of the film that starts from the table's slab in our DFT code (64 atoms): 107 s on 16 vCPUs (Intel Xeon).", "r²SCAN+rVV10 single point of the film that starts from the table's slab in our DFT code (64 atoms): 70 s on 16 vCPUs (Intel Xeon).", "HSE06 band edges of Si, at listed points and over the zone, in our DFT code (2 atoms): 7 s on 16 vCPUs (AMD EPYC).", "HSE06 band edges of InP, at listed points and over the zone, in our DFT code (2 atoms): 7 s on 16 vCPUs (AMD EPYC)."]}